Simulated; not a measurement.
{"property": "segregation of a dopant, solute or vacancy to a planar fault", "host": "GaP", "host_structure": "zinc-blende", "fault": "coherent twin boundary on (1 1 1)", "guest": "Bi on a site of P, neutral", "series": ["Guests on sites of P at the coherent twin boundary on (1 1 1) in zinc-blende GaP"], "definition": "A segregation energy is that of the cell with the guest at a site, less that with it at the reference, 8.3 Å from the fault's middle. A negative one means that the fault binds the guest. The twin is a rotated one, which keeps the crystal's polarity. The record is for this charge alone, which needn't be the stable one.", "method": "r²SCAN in VASP 6.6.1, with plane waves and PAW, in a fixed periodic cell of 288 sites, in which the faults lie 19 Å apart and the guest 13.4 Å from its images. The learned potential PET-MAD, which knows no charge, relaxed 24 starts, with the guest or its neighbours pushed off each site. r²SCAN relaxed every atom, from each ideal site, shaken and without symmetry. It took the PAW files P, Ga and Bi_d, and our own optimiser moved the atoms. Any Bader charges are critic2's, on VASP's grid, and any moments are within the PAW spheres. The plane waves had a cutoff of 350 eV, with Gaussian smearing of 0.01 eV, and energies are taken to zero width. The k-mesh was 2×2×1, shifted off Γ. Each final structure was run with and without spin, unless it had closed shells and a gap of over 0.4 eV, and the lower state kept. HSE06 and PBEsol repeated the main sites as single points on r²SCAN's structures, at 350 and 350 eV. The structures were scaled by 1.001 for PBEsol, which brings the pure host to that functional's own volume. HSE06 began from r²SCAN's spin, at the one k-point (¼, ¼, ¼) and with a coarser grid for the orbitals, and its energies add r²SCAN's change from those to its own mesh and grid. There is no spin–orbit coupling, and no vibration or temperature. Neighbours are listed out to 2.89 Å, or to 1.22 times the nearest one's distance if that is more. The clean fault's and the perfect crystal's values are from smaller cells, with their own meshes and cutoffs.", "known_errors": "No segregation energy has been checked against a measurement. Wider or longer cells moved ten guests' energies by 0.003 eV (3%) on average, and at most by 0.019. A search with about three times the starts, and harder shakes, changed one of 32 cases drawn at random by over 0.01 eV: an interstitial H, by 0.08. None of those guests had a lone pair. Any checks and tests that are quoted were made in another program, our DFT code, on like cells. On 33 cases in semiconductors, the two programs' segregation energies differed on average by 0.005 eV (2%) in r²SCAN and 0.004 (2%) in HSE06, and at most by 0.04 of 1.5 eV.", "segregation_energy_on_the_site_nearest_the_fault's_middle_eV": {"r2SCAN": -0.045, "HSE06": -0.039, "PBEsol": -0.039}, "agreement": "The methods agree on the sign. They span 0.006, or 15% of their mean size.", "sites": [{"height_ang": 1.19, "segregation_energy_eV": {"r2SCAN": -0.045, "HSE06": -0.039, "PBEsol": -0.039}, "r2SCAN": {"without_the_guest": {"stacking": "hexagonal", "neighbours_ang": "3 Ga at 2.368, 1 Ga at 2.378"}, "neighbours_ang": "3 Ga at 2.605, 1 Ga at 2.617", "move_off_the_site_ang": 0.01, "bader_charge_e": -0.4, "gap_on_a_mesh_that_misses_the_band_edges_eV": 1.97}}, {"height_ang": -1.98, "segregation_energy_eV": {"r2SCAN": -0.01, "HSE06": -0.008, "PBEsol": -0.009}, "r2SCAN": {"without_the_guest": {"stacking": "cubic", "neighbours_ang": "4 Ga at 2.368"}, "neighbours_ang": "4 Ga at 2.606", "move_off_the_site_ang": 0.02, "bader_charge_e": -0.4, "gap_on_a_mesh_that_misses_the_band_edges_eV": 1.96}}, {"height_ang": 4.35, "segregation_energy_eV": {"r2SCAN": 0.0}, "r2SCAN": {"without_the_guest": {"stacking": "cubic", "neighbours_ang": "4 Ga at 2.367"}, "neighbours_ang": "4 Ga at 2.604", "move_off_the_site_ang": 0.0, "bader_charge_e": -0.4, "gap_on_a_mesh_that_misses_the_band_edges_eV": 1.98}}, {"height_ang": -5.14, "segregation_energy_eV": {"r2SCAN": -0.001}, "r2SCAN": {"without_the_guest": {"stacking": "cubic", "neighbours_ang": "4 Ga at 2.367"}, "neighbours_ang": "3 Ga at 2.602, 1 Ga at 2.607", "move_off_the_site_ang": 0.0, "bader_charge_e": -0.4, "gap_on_a_mesh_that_misses_the_band_edges_eV": 1.98}}, {"height_ang": 7.5, "segregation_energy_eV": {"r2SCAN": 0.0}, "r2SCAN": {"without_the_guest": {"stacking": "cubic", "neighbours_ang": "4 Ga at 2.367"}, "neighbours_ang": "3 Ga at 2.603, 1 Ga at 2.607", "move_off_the_site_ang": 0.01, "bader_charge_e": -0.4, "gap_on_a_mesh_that_misses_the_band_edges_eV": 1.99}}, {"height_ang": -8.29, "role": "the reference", "stands_at_eV": 0.0, "r2SCAN": {"without_the_guest": {"stacking": "cubic", "neighbours_ang": "4 Ga at 2.367"}, "neighbours_ang": "3 Ga at 2.602, 1 Ga at 2.607", "move_off_the_site_ang": 0.01, "bader_charge_e": -0.4, "gap_on_a_mesh_that_misses_the_band_edges_eV": 1.99}}], "change_in_the_fault's_energy_for_each_percent_of_those_sites_mJ_per_m2": {"about": "It's an estimate for dilute guests spread at random, with no segregation. One part sums the energies on the 4 atomic planes of P nearest the fault, and is uncertain by about 0.2, from the reference alone. The other is from the fault's own stress, as each per cent changes the lattice by +0.143%, taken as alike along all axes.", "r2SCAN": -0.1, "its_parts": {"from_the_sites": -0.7, "from_the_lattice": 0.6}}, "relaxation_volume_at_the_reference_from_the_cell's_pressure_r2SCAN_ang3": 17.5, "clean_fault_r2SCAN": {"energy_mJ_per_m2": 20.4, "expansion_along_the_normal_ang": 0.013, "volume_for_each_site_ang3": 20.43}, "perfect_crystal_r2SCAN": {"space_group": "F-43m (216)", "unstrained_cell_to_which_the_indices_refer": {"a_ang": 5.466, "b_ang": 5.466, "c_ang": 5.466, "alpha": 90.0, "beta": 90.0, "gamma": 90.0}, "bulk_modulus_at_fixed_shape_and_sites_GPa": 91, "unstrained_gap_on_its_own_denser_mesh_eV": 1.9}, "structures_r2SCAN": {"about": "The atoms are those nearest the guest, in Å from it, with z along the fault's normal.", "cell_ang": [[11.596, -6.695, 0.0], [0.0, 13.39, 0.0], [0.0, 0.0, 37.899]], "at_a_height_of_1.19_ang": ["Bi 0.000 0.000 0.000", "Ga 2.123 1.226 0.881", "Ga 0.000 -2.452 0.881", "Ga -2.123 1.226 0.880", "Ga 0.002 0.002 -2.617", "P 1.957 -3.405 0.007", "P 1.970 3.398 0.007", "P 3.928 0.008 0.007", "P -1.958 -3.405 0.007", "P -3.928 0.008 0.007", "P -1.970 3.398 0.007", "P 1.966 1.136 3.223", "P -0.002 -2.272 3.222", "P -1.969 1.136 3.222", "P 0.002 -2.266 -3.231", "P -1.962 1.136 -3.231", "P 1.966 1.136 -3.232"], "at_the_reference": ["Bi 0.000 0.000 0.000", "Ga -2.123 -1.225 0.874", "Ga 0.001 2.451 0.874", "Ga 2.124 -1.225 0.874", "Ga 0.000 -0.001 -2.607", "P -1.966 -3.399 0.003", "P 1.967 -3.398 0.002", "P -1.960 3.402 0.002", "P 1.961 3.403 0.003", "P 3.927 -0.003 0.003", "P -3.927 -0.003 0.003", "P 1.965 1.134 -3.215", "P -1.966 1.133 -3.215", "P -0.001 -2.270 -3.215", "P -1.966 -1.135 3.218", "P 1.970 -1.135 3.218", "P 0.002 2.273 3.218"]}, "run_times": ["r²SCAN relaxation of the perfect crystal, in VASP (2 atoms): 101 s on 16 vCPUs (AMD EPYC).", "r²SCAN relaxation of a fault, with single points of it and of the perfect crystal, in VASP (24 atoms): 534 s on 32 vCPUs (AMD EPYC).", "a search of a guest's sites and forms on the learned potential PET-MAD (288 atoms): 167 s on 16 vCPUs (AMD EPYC).", "r²SCAN runs of the wide cell without a guest, in VASP, 2 runs (288 atoms): 987 to 5,786 s each on 32 vCPUs (AMD EPYC, Intel Xeon).", "r²SCAN relaxation and single point of a guest at one site, in VASP, 6 runs (288 atoms): 3,439 to 6,715 s each on 32 vCPUs (AMD EPYC, Intel Xeon).", "HSE06 single points on r²SCAN's structures, in VASP, 3 runs (288 atoms): 5,019 to 7,087 s each on 32 vCPUs (AMD EPYC).", "PBEsol search for the perfect crystal's volume, in VASP (2 atoms): 11 s on 16 vCPUs (AMD EPYC).", "PBEsol single points on r²SCAN's structures, in VASP, 3 runs (288 atoms): 519 to 714 s each on 32 vCPUs (AMD EPYC)."]}